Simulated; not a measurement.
{"series": "Adsorption of the hydrides of C, N, O and F on a free monolayer of WSe₂, beyond DFT", "what_changes": "the element", "about": "These values are gathered from the members' own records, and the series may have further members that aren't given here. A pair of members is compared in the methods that have both. The methods disagree on it if two put it in opposite orders, each by more than any stated margin, and it's otherwise too close to tell if one is within that margin. Signs are counted likewise. A percentage is null where the mean size is within the margin. Agreement between methods doesn't show that they're right.", "quantities": [{"quantity": "adsorption energy, in eV", "methods_and_checks": ["Plane-wave PAW DFT, with one adsorbate in a periodic slab's cell. A learned potential proposed the poses, r²SCAN+rVV10 relaxed the best, and the other functionals took its lowest structure, which they relaxed again on metals and left as it was elsewhere, so another form may be lower in them. Each value is for the lowest structure found in which the adsorbate stays whole, counted from the clean slab and the free adsorbate, and is negative for binding. A member that reacted in every start, or in effect in its lowest structure, is missing. Reactions weren't searched for and no barrier was calculated, so a member with no remark on a lower product may be only metastable too. Members can also differ in their cell, as each one's coverage shows, and unlike surfaces in their slab's thickness and in how fully they're ended. The methods beyond DFT are single points on r²SCAN+rVV10's structures. The RPA takes the whole slab and PBEsol's orbitals, and rSE adds renormalised single excitations. A CCSD(T)-corrected value is RPA+rSE's on the slab, or failing that r²SCAN+rVV10's, plus CCSD(T)'s difference from it on a capped cluster."], "members": [{"member": "NH3", "note": "0.7 per nm²; no bond to the surface; in r²SCAN+rVV10 its class is unchecked against measurements; in RPA+rSE its class is unchecked against measurements", "RPA+rSE": -0.16, "RPA": -0.1, "r²SCAN+rVV10": -0.16, "rev-vdW-DF2": -0.15, "RPBE-D3": -0.15, "HSE06-D3": -0.2, "ωB97M-V": -0.18}, {"member": "H2O", "note": "0.7 per nm²; no bond to the surface; in r²SCAN+rVV10 its class is unchecked against measurements; in RPA+rSE its class is unchecked against measurements; a value beyond DFT has a doubt", "RPA+rSE": -0.13, "RPA": -0.07, "r²SCAN+rVV10": -0.14, "rev-vdW-DF2": -0.12, "RPBE-D3": -0.15, "HSE06-D3": -0.17, "ωB97M-V": -0.14}, {"member": "HF", "note": "0.7 per nm²; hydrogen-bonded; in r²SCAN+rVV10 its class is unchecked against measurements; in RPA+rSE its class is unchecked against measurements; a value beyond DFT has a doubt", "RPA+rSE": -0.12, "RPA": -0.07, "r²SCAN+rVV10": -0.16, "rev-vdW-DF2": -0.14, "RPBE-D3": -0.15, "HSE06-D3": -0.17, "ωB97M-V": -0.13}], "agreement": {"margin": 0.05, "all methods": {"on_each_member's_sign": {"agree": 3, "disagree": 0}, "on_each_pair's_order": {"agree": 0, "disagree": 0, "too_close_to_tell": 3}}, "RPA against RPA+rSE": {"on_each_member's_sign": {"agree": 3, "disagree": 0}, "on_each_pair's_order": {"agree": 0, "disagree": 0, "too_close_to_tell": 3}, "mean_difference": 0.0567, "mean_absolute_difference_as_percent_of_the_mean_size": 41.5, "mean_absolute_difference_in_changes_between_members_as_percent_of_their_mean_size": null}, "r²SCAN+rVV10 against RPA+rSE": {"on_each_member's_sign": {"agree": 3, "disagree": 0}, "on_each_pair's_order": {"agree": 0, "disagree": 0, "too_close_to_tell": 3}, "mean_difference": -0.0167, "mean_absolute_difference_as_percent_of_the_mean_size": 12.2, "mean_absolute_difference_in_changes_between_members_as_percent_of_their_mean_size": null}, "rev-vdW-DF2 against RPA+rSE": {"on_each_member's_sign": {"agree": 3, "disagree": 0}, "on_each_pair's_order": {"agree": 0, "disagree": 0, "too_close_to_tell": 3}, "mean_difference": 0.0, "mean_absolute_difference_as_percent_of_the_mean_size": 9.8, "mean_absolute_difference_in_changes_between_members_as_percent_of_their_mean_size": null}, "RPBE-D3 against RPA+rSE": {"on_each_member's_sign": {"agree": 3, "disagree": 0}, "on_each_pair's_order": {"agree": 0, "disagree": 0, "too_close_to_tell": 3}, "mean_difference": -0.0133, "mean_absolute_difference_as_percent_of_the_mean_size": 14.6, "mean_absolute_difference_in_changes_between_members_as_percent_of_their_mean_size": null}, "HSE06-D3 against RPA+rSE": {"on_each_member's_sign": {"agree": 3, "disagree": 0}, "on_each_pair's_order": {"agree": 0, "disagree": 0, "too_close_to_tell": 3}, "mean_difference": -0.0433, "mean_absolute_difference_as_percent_of_the_mean_size": 31.7, "mean_absolute_difference_in_changes_between_members_as_percent_of_their_mean_size": null}, "ωB97M-V against RPA+rSE": {"on_each_member's_sign": {"agree": 3, "disagree": 0}, "on_each_pair's_order": {"agree": 0, "disagree": 0, "too_close_to_tell": 3}, "mean_difference": -0.0133, "mean_absolute_difference_as_percent_of_the_mean_size": 9.8, "mean_absolute_difference_in_changes_between_members_as_percent_of_their_mean_size": null}}}]}